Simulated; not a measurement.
{"property": "cleavage with guests", "host": "Rh", "host_structure": "fcc", "plane": "(1 1 1)", "guest": "Ca on Rh sites", "coverage": "4.0 per nm², which is 1 in 4 of the plane's own cells", "series": ["The cleavage of fcc Rh on (1 1 1), with guests on Rh sites, 1 in 4 cells", "The cleavage of fcc Rh on (1 1 1), with Ca on Rh sites"], "definition": "The guests lie in an ordered sheet at the cut. The work of separation is the energy to part the crystal at a cut, per unit area, and so is the sum of the two new faces' energies. The rigid one moves the two sides apart with no atom relaxed, and the traction is its slope with the opening. The relaxed work's change for each guest is the guest's energy on the new face less that in the crystal, which is the segregation energy in Rice and Wang's theory of embrittlement. A negative one weakens the crystal. The number of guests is fixed, as in a fast fracture, and every cell is neutral. The relaxed work takes them from their lowest form in the crystal to their lowest on a face, and the rigid one parts the crystal as it has relaxed around them. The rigid values are those of one cut. The cut one layer further along, or one that leaves the guests on the other half, can be weaker. Other defects of the same atoms in the crystal, such as an interstitial guest beside a vacancy, weren't searched, and may be lower. The z axis is the plane's normal, so a slab's upper face is (1 1 1).", "method": "r²SCAN in VASP 6.6.1 (a patched build), on 28 sites that are 15.4 Å thick, in a cell of 5.37 × 5.37 Å at 60°, with about 12.5 Å of vacuum once they're apart. The learned potential PET-MAD ranked the plane's cuts, of which r²SCAN's lowest was taken, and searched the clean faces for a reconstruction in this cell. It then relaxed the guest from the faces' outermost Rh sites, and from each sort of Rh site in the crystal, in 22 relaxations. r²SCAN relaxed the lowest forms, and every value and structure here is DFT's. In the crystal the plane's lattice and the cell's lean were held, and its height relaxed on the coarser mesh, so the traction at no opening isn't quite zero. The guest was given no moment of its own in its relaxations. In the guest's relaxations, the host's own atoms were given moments only on a face whose clean form has some. Proposed forms in which a layer peels off, or a whole dense plane of a clean face slides onto other sites, were left out, since in a metastable crystal they begin another phase. The slab's middle, with 4 of its atoms, was held as in the crystal. The rest was relaxed on 25 k-points, and the energy is on 75 k-points, with Methfessel–Paxton smearing of 0.16 eV and, where its faces differ, a dipole correction. A relaxation had that only if the slab has a gap and its two vacuum levels differ by over 1 eV. The closed cell has the same points in the plane, and its cut was opened by lengthening its third vector, with fewer points along that as it opens, which can move the curve's tail by up to 3% of the work. All values are from plane waves to 600 eV and the PAW datasets Rh_sv_GW and Ca_sv_GW. Stresses were corrected for the basis's Pulay stress. Moments, parallel on each face, were tried on any d elements among the atoms that lose bonds. A magnetic state is given if it's over 4 meV lower, so where moments are just setting in, a traction can be too high by a few per cent of the peak. PBEsol, RPBE and r²SCAN+rVV10 repeated the key energies, and the traction at r²SCAN's peak, as single points on its structures, strained to their own lattices, but for r²SCAN+rVV10, which is on r²SCAN's. The other functionals had the starting moments of r²SCAN's magnetic states, and tried no others. Bader's charges are from critic2. Neighbours are listed out to 3.28 Å, or to 1.22 times the nearest one's distance if that is more, and gaps are those on the k-mesh. There is no spin–orbit coupling, zero-point motion or temperature.", "known_errors": "On the cases calculated so far, the main method missed its check against published measurements, most of them taken from abstracts or at second hand: against solutes' measured enthalpies of segregation to elements' surfaces, the sign was right in 63 of 69. The size was off by 85% (0.33 eV) at the median of 30, and typically 1.7 times the measured one, and the order was right in 87% of the pairs whose measurements differ by over 30%. In a few tests, a finer k-mesh, a thicker slab or single points in a second code, our DFT code, moved a guest's change in the relaxed work by about 0.01 eV, or under 1% of its cell's work. A harder search of 9 random cases moved none by over 0.01 eV. Those forms are included, but a face, or a guest on a site, may have a lower one too. The changes in the rigid work and the traction depend far more on the guest's form, and on how it lies to the cut: with N in AlN, two equally low forms give the first as 0.0 and −1.0 eV. ", "doubts": ["Some of these results are doubtful; see the notes after them."], "change_in_the_relaxed_work_eV_per_guest": {"r2SCAN": -1.87, "PBEsol": -2.01, "RPBE": -1.76, "r2SCAN+rVV10": -1.97}, "agreement_on_that_change": "The methods agree on the sign. They span 0.25 eV, or 13% of their mean size.", "change_in_the_relaxed_work_percent": {"r2SCAN": -26.3, "PBEsol": -26.5, "RPBE": -30.0, "r2SCAN+rVV10": -23.7}, "change_in_the_rigid_work_eV_per_guest": {"r2SCAN": -0.81, "PBEsol": -0.9, "RPBE": -0.75, "r2SCAN+rVV10": -0.9}, "change_in_the_peak_traction_percent": {"r2SCAN": -16.8, "PBEsol": -17.1, "RPBE": -18.5, "r2SCAN+rVV10": -16.3}, "agreement_on_the_traction's_change": "The methods agree on the sign. They span 2.2 percentage points, or 13% of their mean size.", "relaxed_work_of_separation_J_per_m2": {"with_guests": {"r2SCAN": 3.35, "PBEsol": 3.61, "RPBE": 2.56, "r2SCAN+rVV10": 4.06}, "clean": {"r2SCAN": 4.54, "PBEsol": 4.91, "RPBE": 3.65, "r2SCAN+rVV10": 5.32}}, "peak_traction_GPa": {"with_guests": {"r2SCAN": 28.7, "PBEsol": 31.4, "RPBE": 24.3, "r2SCAN+rVV10": 31.0}, "clean": {"r2SCAN": 34.5, "PBEsol": 37.8, "RPBE": 29.8, "r2SCAN+rVV10": 37.1}}, "cut": {"bonds_broken_in_the_cell": "12 Rh–Rh of 2.69 Å", "outermost_atoms": "4 Rh on both faces", "gap_between_its_atomic_planes_ang": 2.19}, "perfect_crystal_r2SCAN": {"space_group": "Fm-3m (225)", "conventional_cell_to_which_the_indices_refer": {"a_ang": 3.8}, "atoms": [{"element": "Rh", "neighbours_ang": "12 Rh at 2.687", "bader_charge_e": 0.0}]}, "guest_in_the_crystal_r2SCAN": {"distance_from_the_cut's_middle_ang": 1.15, "neighbours_ang": "6 Rh at 2.687, 6 Rh at 2.793", "bader_charge_e": 1.19, "expansion_along_the_normal_ang": 0.18, "starts_on_the_coarser_mesh": [{"start": "one of the search's", "ended": "as the one given"}], "structure": {"cell_ang": [[5.374, 0.0, 0.0], [2.687, 4.654, 0.0], [-2.687, -1.551, 15.543]], "atoms_ang": ["Rh 1.344 0.776 1.078", "Rh 2.685 1.550 3.348", "Rh 4.031 2.327 5.559", "Rh 5.372 3.101 7.761", "Rh 6.718 3.879 9.906", "Rh 8.036 4.639 12.131", "Rh 2.661 3.118 1.192", "Rh 4.031 3.881 3.348", "Rh 5.372 4.656 5.561", "Rh 6.718 5.433 7.761", "Rh 8.059 6.207 9.974", "Rh 9.405 7.011 12.131", "Rh 10.749 7.757 14.433", "Rh 4.031 0.746 1.192", "Rh 5.377 1.550 3.348", "Rh 6.718 2.324 5.561", "Rh 8.064 3.101 7.761", "Rh 9.405 3.876 9.974", "Rh 10.774 4.639 12.131", "Rh 12.092 5.430 14.433", "Rh 5.400 3.118 1.192", "Rh 6.718 3.879 3.416", "Rh 8.064 4.656 5.561", "Rh 9.405 5.430 7.763", "Rh 10.751 6.207 9.974", "Rh 12.092 6.981 12.245", "Rh 13.436 7.757 14.433", "Ca 9.405 5.430 14.433"]}}, "guest_on_a_face_r2SCAN": {"face": "upper", "height_over_the_host's_outermost_atom_ang": 1.07, "neighbours_ang": "6 Rh at 2.894", "bader_charge_e": 1.34, "work_function_eV": {"upper_face": 2.98, "lower_face": 5.14}, "starts_on_the_coarser_mesh": [{"start": "one of the search's", "ended": "as the one given"}], "structure": {"cell_ang": [[5.374, 0.0, 0.0], [2.687, 4.654, 0.0], [0.0, 0.0, 25.7]], "atoms_ang": ["Rh 1.344 0.776 6.291", "Rh 2.688 1.552 8.438", "Rh 4.031 2.327 10.623", "Rh 5.375 3.103 12.832", "Rh 6.718 3.878 15.005", "Rh 8.068 4.658 17.218", "Rh 2.689 3.102 6.292", "Rh 4.031 3.877 8.438", "Rh 5.372 4.655 10.616", "Rh 6.718 5.430 12.832", "Rh 8.063 6.205 15.039", "Rh 9.405 6.973 17.218", "Rh 10.759 7.751 19.346", "Rh 4.031 0.777 6.292", "Rh 5.374 1.552 8.438", "Rh 6.718 2.325 10.616", "Rh 8.062 3.103 12.832", "Rh 9.405 3.879 15.039", "Rh 10.742 4.658 17.218", "Rh 12.092 5.441 19.346", "Rh 5.373 3.102 6.292", "Rh 6.718 3.878 8.440", "Rh 8.064 4.655 10.616", "Rh 9.405 5.430 12.832", "Rh 10.748 6.205 15.039", "Rh 12.092 6.981 17.241", "Rh 13.426 7.751 19.346", "Ca 9.405 5.430 20.420"]}}, "clean_slab_r2SCAN": {"work_function_eV": 5.12, "largest_move_from_the_crystal's_sites_ang": 0.05}, "rigid_opening_with_guests_r2SCAN": {"columns": ["opening_ang", "energy_J_per_m2", "traction_GPa", "largest_moment_muB"], "rows": ["0 | 0.0 | 0.26 | –", "0.25 | 0.353 | 23.8 | –", "0.45 | 0.891 | 28.6 | –", "0.5 | 1.035 | 28.7 | –", "0.65 | 1.46 | 27.7 | –", "0.9 | 2.103 | 23.4 | –", "1.4 | 3.03 | 14.0 | –", "2.2 | 3.729 | 4.92 | 0.43", "apart | 4.077 | – | 0.45"]}, "rigid_opening_clean_r2SCAN": {"columns": ["opening_ang", "energy_J_per_m2", "traction_GPa"], "rows": ["0 | 0.0 | 0.17", "0.25 | 0.437 | 29.2", "0.45 | 1.093 | 34.5", "0.65 | 1.77 | 32.6", "0.9 | 2.513 | 26.8", "1.4 | 3.545 | 15.1", "2.2 | 4.276 | 4.88", "apart | 4.594 | –"]}, "notes_on_the_results": {"doubts": ["From either of two starts, a single point for PBEsol's value kept under half the moments of the state that it repeats, so it may be another magnetic state's.", "From either of two starts, a single point for RPBE's value kept under half the moments of the state that it repeats, so it may be another magnetic state's.", "r²SCAN gave the host's atoms at the faces moments of up to 0.45 μB, though the crystal isn't a magnet. It tends to overstate metals' magnetism."]}, "run_times": ["r²SCAN relaxation of the crystal, in VASP (1 atoms): 168 s on 16 vCPUs (AMD EPYC).", "a search of cuts and their faces on the learned potential PET-MAD (7 atoms): 60 s on 16 vCPUs (Intel Xeon).", "r²SCAN relaxation of a slab, in VASP (7 atoms): 399 s on 16 vCPUs (AMD EPYC).", "r²SCAN trial of moments, in VASP (7 atoms): 632 s on 16 vCPUs (AMD EPYC).", "r²SCAN relaxation of a slab, from a shake, in VASP (7 atoms): 745 s on 16 vCPUs (AMD EPYC).", "a search of faces in a wider cell on the learned potential PET-MAD (28 atoms): 215 s on 16 vCPUs (AMD EPYC).", "r²SCAN relaxation of a slab, in VASP, 2 runs (28 atoms): 482 to 1,222 s each on 32 vCPUs (AMD EPYC).", "r²SCAN trial of moments, in VASP (28 atoms): 1,344 s on 32 vCPUs (AMD EPYC).", "r²SCAN relaxation of a slab, from a shake, in VASP (28 atoms): 6,677 s on 32 vCPUs (AMD EPYC).", "a search of a guest's sites on the learned potential PET-MAD (28 atoms): 78 s on 16 vCPUs (AMD EPYC).", "r²SCAN single point of the closed cell, in VASP, 3 runs (28 atoms): 384 to 1,117 s each on 32 vCPUs (AMD EPYC, Intel Xeon).", "r²SCAN single point of a slab, in VASP, 4 runs (28 atoms): 1,616 to 3,993 s each on 32 vCPUs (AMD EPYC, Intel Xeon).", "r²SCAN single point of a partly opened cut, in VASP, 13 runs (28 atoms): 842 to 5,988 s each on 32 vCPUs (AMD EPYC, Intel Xeon).", "PBEsol relaxation of the crystal, in VASP (1 atoms): 27 s on 16 vCPUs (AMD EPYC).", "PBEsol single point of the closed cell, in VASP, 2 runs (28 atoms): 501 to 685 s each on 32 vCPUs (AMD EPYC).", "PBEsol single point of a slab, in VASP, 5 runs (28 atoms): 475 to 2,846 s each on 32 vCPUs (AMD EPYC, Intel Xeon).", "PBEsol single point of a partly opened cut, in VASP, 2 runs (28 atoms): 564 to 1,007 s each on 32 vCPUs (AMD EPYC).", "RPBE relaxation of the crystal, in VASP (1 atoms): 35 s on 16 vCPUs (AMD EPYC).", "RPBE single point of the closed cell, in VASP, 2 runs (28 atoms): 401 to 873 s each on 32 vCPUs (AMD EPYC).", "RPBE single point of a slab, in VASP, 5 runs (28 atoms): 646 to 3,522 s each on 32 vCPUs (AMD EPYC, Intel Xeon).", "RPBE single point of a partly opened cut, in VASP, 2 runs (28 atoms): 758 to 1,116 s each on 32 vCPUs (AMD EPYC).", "r²SCAN+rVV10 single point of the closed cell, in VASP, 2 runs (28 atoms): 573 to 1,297 s each on 32 vCPUs (AMD EPYC).", "r²SCAN+rVV10 single point of a slab, in VASP, 4 runs (28 atoms): 882 to 5,324 s each on 32 vCPUs (AMD EPYC, Intel Xeon).", "r²SCAN+rVV10 single point of a partly opened cut, in VASP, 2 runs (28 atoms): 1,178 to 1,477 s each on 32 vCPUs (AMD EPYC, Intel Xeon).", "r²SCAN relaxation of the crystal with its guest, in VASP (28 atoms): 1,471 s on 32 vCPUs (AMD EPYC)."]}